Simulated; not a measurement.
{"formula": "BaLuSi4N7", "space_group": "P6_3mc", "property": "band gap", "method": {"name": "HSE06, without phonons or spin–orbit coupling, but for the values that name the coupling", "program": "dft", "known_error": "In our tests on crystals other than halides to which it gave 4 to 6 eV, HSE06 missed 14 measured band gaps by 0.4 eV on average, nearly always too narrow, and 28 edges of absorption by as much, either way."}, "values": {"band_gap_eV": 4.26, "gap_type": "indirect", "valence_top_at": "M", "conduction_bottom_at": "Γ", "least_direct_gap_eV": 4.43, "least_direct_gap_at": "Γ", "band_gap_with_spin_orbit_eV": 4.24}, "structure": {"cell": {"a": 6.017, "c": 9.796}, "sites": [["Ba", "2b", "1/3", "2/3", 0], ["Lu", "2b", "1/3", "2/3", 0.3738], ["Si", "2a", 0, 0, 0.4507], ["Si", "6c", 0.1741, 0.8259, 0.6837], ["N", "2a", 0, 0, 0.2593], ["N", "6c", 0.154, 0.846, 0.51], ["N", "6c", 0.4889, 0.5111, 0.7377]], "relaxed_in": "r²SCAN", "starting_structure": "a guess, made by putting other elements into another crystal's structure, and relaxing or resizing it with learned potentials"}, "ground_state": {"method": "r²SCAN", "program": "dft", "energy_above_hull_meV_per_atom": 0, "band_gap_eV": 3.57, "magnetic_order": "none"}, "notes_on_the_results": {"notes": ["The gap with spin–orbit coupling is HSE06's, less the 0.02 eV that the coupling takes from the gap in r²SCAN on this structure."]}, "run_times": {"this_property": ["HSE06 single point with band energies (26 atoms, 18 k-points, bands at 2 k-points): 27 s on 16 vCPUs (AMD EPYC).", "r²SCAN+SOC single point with band energies (26 atoms, 48 k-points, with a search for the band edges over many further k-points): 61 s on 16 vCPUs (AMD EPYC).", "Together these used 23 vCPU-minutes.", "Of these, the runs added for a study of the band edges with spin–orbit coupling (methods run: r²SCAN+SOC) used 16 vCPU-minutes.", "A calculation may also rest on runs that weren't added for it."]}}